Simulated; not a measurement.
{"property": "how strain changes a point defect's energies", "host": "wurtzite AlN", "formula": "AlN", "defect": "O on a site of N paired with a vacancy of N", "symbol": "O_N–v_N", "method": "Plane-wave PAW DFT, in a supercell of 300 sites with one k-point at Γ, Gaussian smearing of 0.01 eV and no symmetry, at 0 K and without vibrations, dispersion or spin–orbit coupling. Each charge starts from its own lowest site, structure and spin, which a search of many sites, rebonded shapes and random moves had found in r²SCAN and HSE06, without strain and with an older build. HSE06 relaxed the atoms to 0.005 eV/Å without strain, and to 0.01 at each strain of the series. DD-r²SCAN and r²SCAN each moved the atoms again, without strain. Each method has its own lattice and elastic constants, and its cutoff's middle is 510 eV in HSE06, 570 eV in DD-r²SCAN and 570 eV in r²SCAN. DD-r²SCAN is a dielectric-dependent global hybrid on r²SCAN, whose 23.6% of exact exchange is the inverse of r²SCAN's optical permittivity. G₀W₀ gives only the slope of the host's gap, on r²SCAN's orbitals and lattice and among 6×6×2 k-points, and warned that its gap or screening isn't converged. Each relaxed cell was searched for lower electronic states, with an open shell's net spin held. A strained one starts from the unstrained structure and magnetic order, so another form may come lower under strain. Dipoles come from the stress less the perfect supercell's, averaged over the defect's own symmetry. Charged formation energies have Kumagai and Oba's correction, with r²SCAN's static permittivity and its slope in the strain. Their dipoles take the band edge's own slope, in place of the program's estimated offset.", "known_error": "Against measurements, and as a share of their mean size, HSE06 missed the volumes of 12 dopants in Si, Ge, GaAs and diamond by 20% on average, the pressure shifts of 16 levels in Si, Ge, GaAs and InP by 19%, and the traceless dipoles of 6 defects in Si and diamond by 26%, with every clear sign right. Most of those levels' shifts are largely the band's own. No other host was checked, and so no oxide or nitride.", "definitions": "Strain and stress are positive in tension. The conventional cell's a lies along x and its b in the plane of x and y, and tensors are listed as xx, yy, zz, yz, xz and xy. The elastic dipole is minus the formation energy's slope in the strain, with the atoms' chemical potentials fixed. The relaxation volume is that energy's slope in the pressure, where 1 Å³ is 6.24 meV/GPa. It's the crystal's change of volume at a fixed number of sites. An atom's listed neighbours are only its nearest, and may leave out bonds that are over about a tenth longer. So these volumes and the series leave out the new site that a vacancy's atom may take elsewhere, which its formation volume and enthalpy would include. A charged defect's values depend on where its electrons go, and have the Fermi level tied to the valence band's top unless they name the conduction band. Where a strain splits either edge, dipoles and slopes take its mean, while the series takes the highest valence state and the lowest conduction one. Under biaxial strain the crystal is a film on the named plane with a free face, and under uniaxial stress a bar along the named direction with free sides, both by linear elasticity. Slopes are for the printed orientation under each equivalent plane or direction. The series takes at each sign the one that lowers the energy most, as if the defect could turn. Each charge is oriented and turned by itself, so the difference of two charges' printed slopes needn't be a level's. The values hold only for the printed form and its copies under the host's symmetry. Any form on an unlike site or along an unlike bond (basal instead of along c, or the reverse) wasn't strained, though it can lie close in energy and have slopes of the other sign.", "notes": ["At the charge +2: In the search this pair lay above its separated parts at every Fermi level, so it isn't bound, and would last only while they can't move.", "By the search it can also take the charge -2 and +4, at which it wasn't strained.", "At a biaxial strain of +2% in HSE06, the charge 0 may have changed its form, as an atom moved 0.35 Å."], "host_crystal": {"space_group": "P6_3mc", "a_b_c_Å": {"HSE06": [3.105, 3.105, 4.968], "DD-r²SCAN": [3.094, 3.094, 4.951], "r²SCAN": [3.107, 3.107, 4.979]}, "volume_per_atom_Å3": {"HSE06": 10.37, "DD-r²SCAN": 10.26, "r²SCAN": 10.41}, "bulk_modulus_GPa": {"HSE06": 212, "DD-r²SCAN": 220, "r²SCAN": 210}, "elastic_constants_in_HSE06_GPa": {"C11": 406, "C12": 140, "C13": 110, "C33": 381, "C44": 123, "C66": 133}, "band_gap_eV": {"HSE06": 5.62, "DD-r²SCAN": 6.79, "r²SCAN": 4.91}, "gap_under_pressure_meV_per_GPa": {"HSE06": 43.7, "DD-r²SCAN": 43.8, "r²SCAN": 42.1, "G₀W₀": 47.5}, "dipole_to_add_per_unit_charge_for_the_conduction_band_in_HSE06_eV": [12.2, 12.2, 4.4, 0.0, 0.0, 0.0]}, "states": [{"charge": 2, "net_spin_μB": 0, "structure_in_HSE06": {"point_group_within_0.1_Å": "1", "in_words": "One O has 4 Al at 1.93 to 1.97 Å, and lies on a site of N, which in the perfect crystal has 4 neighbours at a mean 1.89 Å. A site of N, which in the perfect crystal has 4 neighbours at a mean 1.89 Å, is empty, with 4 Al at 1.85 to 2.03 Å from its middle.", "nearest_atoms_Å": ["O -0.78 -1.34 -0.01", "Al 0.81 -0.41 0.59", "Al -0.83 2.27 0.62", "Al -2.39 -0.43 0.61", "Al -0.79 -1.36 -1.98", "Al -0.78 -3.21 0.61", "Al 2.41 2.28 0.62", "Al 0.77 1.34 -2.02"]}, "Bader_charges_and_volumes_in_HSE06": "O -1.80 e and 14.8 Å³; the perfect host's Al +2.48 e and 3.7 Å³; the perfect host's N -2.48 e and 17.0 Å³", "elastic_dipole_eV": {"HSE06": [-6.9, -7.3, 9.2, 0.4, 0.1, 0.7], "DD-r²SCAN": [-7.1, -7.5, 9.2, 0.5, 0.1, 0.7], "r²SCAN": [-6.5, -6.9, 9.8, 0.4, 0.1, 0.7]}, "relaxation_volume_Å3": {"HSE06": -0.7, "DD-r²SCAN": -0.8, "r²SCAN": -0.4}, "relaxation_volume_with_the_Fermi_level_at_the_conduction_band_Å3": {"HSE06": 13.3, "DD-r²SCAN": 13.3, "r²SCAN": 13.1}, "slopes_of_the_formation_energy": {"meV_per_%_of_biaxial_strain": {"(0 0 1)": {"HSE06": 195, "DD-r²SCAN": 199, "r²SCAN": 188}}, "meV_per_%_of_strain_under_uniaxial_stress": {"[1 0 0]": {"HSE06": 67, "DD-r²SCAN": 68, "r²SCAN": 65}, "[1 1 0]": {"HSE06": 63, "DD-r²SCAN": 64, "r²SCAN": 60}, "[0 1 0]": {"HSE06": 78, "DD-r²SCAN": 80, "r²SCAN": 76}}}}, {"charge": 1, "net_spin_μB": 1, "structure_in_HSE06": {"point_group_within_0.04_Å": "m", "in_words": "One O has 4 Al at 1.90 to 1.99 Å, and lies 0.17 Å from a site of N, which in the perfect crystal has 4 neighbours at a mean 1.89 Å. A site of N, which in the perfect crystal has 4 neighbours at a mean 1.89 Å, is empty, with 4 Al at 1.84 to 1.91 Å from its middle. The largest moments, in μB, are 0.19 on Al, 0.12 on Al, 0.12 on Al and 0.11 on Al.", "nearest_atoms_Å": ["O 0.82 0.47 -1.31", "Al 0.71 0.41 1.81", "Al -0.77 -0.44 -0.54", "Al 0.76 0.44 -3.20", "Al -0.89 -2.27 1.95", "Al -2.41 0.37 1.95", "Al 0.74 2.27 -0.60", "Al 2.34 -0.49 -0.60"]}, "Bader_charges_and_volumes_in_HSE06": "O -1.83 e and 14.4 Å³", "elastic_dipole_eV": {"HSE06": [-4.0, -6.6, 5.1, -2.2, -3.8, 2.2], "DD-r²SCAN": [-4.1, -6.8, 5.1, -2.3, -4.0, 2.3], "r²SCAN": [-3.9, -6.4, 5.6, -2.2, -3.8, 2.1]}, "relaxation_volume_Å3": {"HSE06": -1.0, "DD-r²SCAN": -1.1, "r²SCAN": -0.9}, "relaxation_volume_with_the_Fermi_level_at_the_conduction_band_Å3": {"HSE06": 5.9, "DD-r²SCAN": 5.9, "r²SCAN": 5.9}, "slopes_of_the_formation_energy": {"meV_per_%_of_biaxial_strain": {"(0 0 1)": {"HSE06": 136, "DD-r²SCAN": 139, "r²SCAN": 134}}, "meV_per_%_of_strain_under_uniaxial_stress": {"[1 0 0], [1 1 0]": {"HSE06": 32, "DD-r²SCAN": 32, "r²SCAN": 32}, "[0 1 0]": {"HSE06": 82, "DD-r²SCAN": 84, "r²SCAN": 79}}}}, {"charge": 0, "net_spin_μB": 0, "structure_in_HSE06": {"point_group_within_0.1_Å": "m", "in_words": "One O has 3 Al at 1.83 to 1.91 Å and 1 Al at 2.11 Å, and lies 0.34 Å from a site of N, which in the perfect crystal has 4 neighbours at a mean 1.89 Å. A site of N, which in the perfect crystal has 4 neighbours at a mean 1.89 Å, is empty, with 4 Al at 1.78 to 1.86 Å from its middle.", "nearest_atoms_Å": ["O 0.87 0.50 -1.37", "Al 0.63 0.36 1.75", "Al -0.76 -0.44 -0.42", "Al 0.73 0.42 -3.19", "Al -1.00 -2.23 2.03", "Al -2.44 0.25 2.03", "Al 0.69 2.21 -0.54", "Al 2.26 -0.51 -0.54"]}, "Bader_charges_and_volumes_in_HSE06": "O -1.84 e and 14.1 Å³", "elastic_dipole_eV": {"HSE06": [1.3, -3.9, 1.5, -3.2, -5.5, 4.5], "DD-r²SCAN": [1.0, -4.2, 1.8, -3.3, -5.7, 4.5], "r²SCAN": [0.6, -4.1, 2.2, -3.1, -5.3, 4.0]}, "relaxation_volume_Å3": {"HSE06": -0.2, "DD-r²SCAN": -0.2, "r²SCAN": -0.2}, "slopes_of_the_formation_energy": {"meV_per_%_of_biaxial_strain": {"(0 0 1)": {"HSE06": 34, "DD-r²SCAN": 43, "r²SCAN": 47}}, "meV_per_%_of_strain_under_uniaxial_stress": {"[1 0 0], [1 1 0]": {"HSE06": -22, "DD-r²SCAN": -18, "r²SCAN": -13}, "[0 1 0]": {"HSE06": 80, "DD-r²SCAN": 82, "r²SCAN": 77}}}}, {"charge": -1, "net_spin_μB": 1, "structure_in_HSE06": {"point_group_within_0.04_Å": "m", "in_words": "One O has 3 Al at 1.81 to 1.90 Å, and lies 0.32 Å from a site of N, which in the perfect crystal has 4 neighbours at a mean 1.89 Å. A site of N, which in the perfect crystal has 4 neighbours at a mean 1.89 Å, is empty, with 1 Al at 1.39 Å and 3 Al at 1.83 to 1.93 Å from its middle. The host's other largest moves are Al by 0.51 Å. The largest moments, in μB, are 0.20 on Al, 0.16 on Al and 0.16 on Al.", "nearest_atoms_Å": ["O 0.82 -0.48 1.39", "Al 0.35 -0.20 -1.07", "Al 0.74 -2.25 1.72", "Al 2.32 0.49 1.72", "Al -2.26 -0.48 -0.76", "Al -0.71 2.19 -0.76", "Al -0.82 0.47 1.50", "Al -0.80 0.46 -3.32"]}, "elastic_dipole_eV": {"HSE06": [-0.3, 2.8, 4.7, 0.4, -0.8, 2.7], "DD-r²SCAN": [-0.3, 2.8, 4.7, 0.5, -0.9, 2.7], "r²SCAN": [-0.4, 2.7, 4.2, 0.5, -0.8, 2.7]}, "relaxation_volume_Å3": {"HSE06": 1.9, "DD-r²SCAN": 1.9, "r²SCAN": 1.8}, "relaxation_volume_with_the_Fermi_level_at_the_conduction_band_Å3": {"HSE06": -5.1, "DD-r²SCAN": -5.1, "r²SCAN": -5.0}, "slopes_of_the_formation_energy": {"meV_per_%_of_biaxial_strain": {"(0 0 1)": {"HSE06": 3, "DD-r²SCAN": 2, "r²SCAN": 0}}, "meV_per_%_of_strain_under_uniaxial_stress": {"[1 0 0], [0 1 0]": {"HSE06": 21, "DD-r²SCAN": 21, "r²SCAN": 20}, "[1 1 0]": {"HSE06": -39, "DD-r²SCAN": -40, "r²SCAN": -40}}}}], "levels": [{"transition": "(+2/+1)", "notes": ["These charges' lowest forms are different centres, on unlike sites, along unlike axes or with their parts exchanged. So this level and its shifts hold only if the defect can move from one to the other."], "above_the_valence_band_eV": {"HSE06": 3.48, "DD-r²SCAN": 3.98, "r²SCAN": 2.87}, "growth_of_its_distance_from_the_valence_band_meV_per_GPa": {"HSE06": -2, "DD-r²SCAN": -2, "r²SCAN": -3}, "growth_of_its_distance_from_the_conduction_band_meV_per_GPa": {"HSE06": 46, "DD-r²SCAN": 46, "r²SCAN": 45}}, {"transition": "(+1/0)", "above_the_valence_band_eV": {"HSE06": 3.9, "DD-r²SCAN": 4.6, "r²SCAN": 3.44}, "growth_of_its_distance_from_the_valence_band_meV_per_GPa": {"HSE06": 5, "DD-r²SCAN": 5, "r²SCAN": 4}, "growth_of_its_distance_from_the_conduction_band_meV_per_GPa": {"HSE06": 38, "DD-r²SCAN": 39, "r²SCAN": 38}}, {"transition": "(0/-1)", "notes": ["These charges' lowest forms are different centres, on unlike sites, along unlike axes or with their parts exchanged. So this level and its shifts hold only if the defect can move from one to the other."], "above_the_valence_band_eV": {"HSE06": 4.73, "DD-r²SCAN": 5.19, "r²SCAN": 4.05}, "growth_of_its_distance_from_the_valence_band_meV_per_GPa": {"HSE06": 13, "DD-r²SCAN": 13, "r²SCAN": 12}, "growth_of_its_distance_from_the_conduction_band_meV_per_GPa": {"HSE06": 30, "DD-r²SCAN": 31, "r²SCAN": 30}}], "agreement_of_the_methods": "Each of the defect's volumes and slopes has 3 methods. Of the 23 that aren't close to zero, they agree on every sign, and their range is a median 6% of the largest size. They agree on the order of the charges' volumes.", "series_in_HSE06": {"hydrostatic_pressure": {"volume_change_%": [-1.5, 0.0, 1.5], "pressure_GPa": [3.27, 0.0, -3.08], "band_gap_eV": [5.761, 5.623, 5.485], "charge_+2": {"change_in_formation_energy_meV": [-19, 0, 9], "the_same_at_the_conduction_band_meV": [258, 0, -266], "mean_distance_from_O_to_its_4_nearest_Al_Å": [1.945, 1.956, 1.968], "mean_distance_from_an_empty_site_of_N_to_its_neighbours_Å": [1.932, 1.953, 1.974]}, "charge_+1": {"change_in_formation_energy_meV": [-25, 0, 15], "the_same_at_the_conduction_band_meV": [113, 0, -122], "mean_distance_from_O_to_its_4_nearest_Al_Å": [1.928, 1.939, 1.95], "mean_distance_from_an_empty_site_of_N_to_its_neighbours_Å": [1.856, 1.875, 1.894]}, "charge_0": {"change_in_formation_energy_meV": [-9, 0, -2], "mean_distance_from_O_to_its_3_nearest_Al_Å": [1.874, 1.881, 1.886], "mean_distance_from_an_empty_site_of_N_to_its_neighbours_Å": [1.807, 1.822, 1.837]}, "charge_-1": {"change_in_formation_energy_meV": [30, 0, -44], "mean_distance_from_O_to_its_3_nearest_Al_Å": [1.833, 1.839, 1.845], "mean_distance_from_an_empty_site_of_N_to_its_neighbours_Å": [1.734, 1.748, 1.763]}, "(+2/+1)_between_different_centres_above_the_valence_band_eV": [3.477, 3.484, 3.49], "(+1/0)_above_the_valence_band_eV": [3.919, 3.903, 3.886], "(0/-1)_between_different_centres_above_the_valence_band_eV": [4.772, 4.732, 4.689]}, "biaxial_strain_on_(0 0 1)": {"strain_%": [-2.0, -1.0, 0.0, 1.0, 2.0], "stress_GPa": [-10.51, -5.05, 0.0, 4.65, 8.92], "volume_change_per_unit_strain": 1.42, "band_gap_eV": [6.014, 5.84, 5.623, 5.405, 5.189], "rise_of_the_valence_top_beyond_its_mean_slope_meV": [28, -2, 0, -4, -15], "charge_+2": {"change_in_formation_energy_meV": [-385, -212, 0, 173, 306], "the_same_at_the_conduction_band_meV": [398, 223, 0, -262, -561], "mean_distance_from_O_to_its_4_nearest_Al_Å": [1.935, 1.946, 1.956, 1.967, 1.978], "mean_distance_from_an_empty_site_of_N_to_its_neighbours_Å": [1.918, 1.935, 1.953, 1.972, 1.99]}, "charge_+1": {"change_in_formation_energy_meV": [-345, -163, 0, 107, 163], "the_same_at_the_conduction_band_meV": [47, 54, 0, -111, -270], "mean_distance_from_O_to_its_4_nearest_Al_Å": [1.913, 1.925, 1.939, 1.955, 1.974], "mean_distance_from_an_empty_site_of_N_to_its_neighbours_Å": [1.845, 1.859, 1.875, 1.89, 1.905]}, "charge_0": {"change_in_formation_energy_meV": [-218, -74, 0, -37, -155], "mean_distance_from_O_to_its_3_nearest_Al_Å": [1.879, 1.883, 1.881, 1.842, 1.84], "mean_distance_from_an_empty_site_of_N_to_its_neighbours_Å": [1.799, 1.812, 1.822, 1.818, 1.833]}, "charge_-1": {"change_in_formation_energy_meV": [-100, -17, 0, -11, -52], "mean_distance_from_O_to_its_3_nearest_Al_Å": [1.812, 1.824, 1.839, 1.854, 1.871], "mean_distance_from_an_empty_site_of_N_to_its_neighbours_Å": [1.724, 1.736, 1.748, 1.762, 1.777]}, "(+2/+1)_between_different_centres_above_the_valence_band_eV": [3.524, 3.532, 3.484, 3.418, 3.341], "(+1/0)_above_the_valence_band_eV": [4.03, 3.991, 3.903, 3.759, 3.584], "(0/-1)_between_different_centres_above_the_valence_band_eV": [4.85, 4.789, 4.732, 4.758, 4.835]}, "uniaxial_stress_along_[1 0 0]_unless_another_is_named": {"strain_%": [-1.0, 0.0, 1.0], "stress_GPa": [-3.53, 0.0, 3.35], "volume_change_per_unit_strain": 0.51, "band_gap_eV": [5.698, 5.623, 5.544], "charge_+2": {"direction": ["[0 1 0]", null, "[1 1 0]"], "change_in_formation_energy_meV": [-83, 0, 57], "the_same_at_the_conduction_band_meV": [68, 0, -100], "mean_distance_from_O_to_its_4_nearest_Al_Å": [1.952, 1.956, 1.959], "mean_distance_from_an_empty_site_of_N_to_its_neighbours_Å": [1.947, 1.953, 1.959]}, "charge_+1": {"direction": ["[0 1 0]", null, "[1 0 0]"], "change_in_formation_energy_meV": [-87, 0, 23], "the_same_at_the_conduction_band_meV": [-11, 0, -56], "mean_distance_from_O_to_its_4_nearest_Al_Å": [1.935, 1.939, 1.945], "mean_distance_from_an_empty_site_of_N_to_its_neighbours_Å": [1.868, 1.875, 1.879]}, "charge_0": {"direction": ["[0 1 0]", null, "[1 0 0]"], "change_in_formation_energy_meV": [-85, 0, -41], "mean_distance_from_O_to_its_3_nearest_Al_Å": [1.874, 1.881, 1.848], "mean_distance_from_an_empty_site_of_N_to_its_neighbours_Å": [1.816, 1.822, 1.813]}, "charge_-1": {"direction": ["[1 0 0]", null, "[1 1 0]"], "change_in_formation_energy_meV": [-28, 0, -43], "mean_distance_from_O_to_its_3_nearest_Al_Å": [1.834, 1.839, 1.844], "mean_distance_from_an_empty_site_of_N_to_its_neighbours_Å": [1.745, 1.748, 1.755]}, "(+2/+1)_between_different_centres_above_the_valence_band_eV": [3.48, 3.484, 3.449], "(+1/0)_above_the_valence_band_eV": [3.904, 3.903, 3.839], "(0/-1)_between_different_centres_above_the_valence_band_eV": [4.789, 4.732, 4.73]}}, "run_times": ["HSE06 relaxation and search for lower states of the perfect supercell, in the DFT code (300 atoms): 30 s on one H100.", "HSE06 relaxation and search for lower states, in the DFT code (299 atoms): 36 s on one H100.", "HSE06 relaxations and searches for lower states under strain of the perfect supercell, in the DFT code, 5 runs (300 atoms): 50 to 97 s each on one H200.", "HSE06 relaxations and searches for lower states under strain, in the DFT code, 4 runs (299 atoms): 197 to 230 s each on one H200.", "HSE06 relaxation and search for lower states, in the DFT code, 3 runs (299 atoms): 33 to 42 s each on one H200.", "DD-r²SCAN relaxation and search for lower states of the perfect supercell, in the DFT code (300 atoms): 43 s on one H200.", "DD-r²SCAN relaxation and search for lower states, in the DFT code, 3 runs (299 atoms): 40 to 72 s each on one H200.", "DD-r²SCAN relaxation and search for lower states, in the DFT code (299 atoms): 70 s on one H100.", "r²SCAN relaxation and search for lower states of the perfect supercell, in the DFT code (300 atoms): 66 s on 16 vCPUs (AMD EPYC).", "r²SCAN relaxation and search for lower states, in the DFT code, 4 runs (299 atoms): 76 to 388 s each on 16 vCPUs (AMD EPYC)."]}